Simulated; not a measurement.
{"material": "P4/mmm TiAl(101) on Cmc2₁ Gd₃GaO₆(110)", "family": "metals on semiconductors and insulators", "design": {"substrate": "Gd3GaO6", "film": "TiAl", "fit": 1}, "method": "One abrupt interface between two stoichiometric slabs in vacuum, at 0 K, with the film strained to the substrate. Indices are on the axes of each space group's standard setting. Each crystal was relaxed beforehand in r²SCAN+rVV10 in VASP. The learned potential PET-MAD ranked its faces and endings, and with D3 chose the arrangement, and but for magnetic metals and some other magnets set the film's thinning and inner displacements and each slab's far face, which DFT holds as they are. r²SCAN+rVV10 in our DFT code (PAW, 480 eV, dipole correction) relaxed up to 6 Å on each side of the interface, and the same atoms of each slab alone, for up to three pairs of endings. The values are those of the pair with the highest work of separation less the cost of its two cuts, which is the potential's less what the bare slabs gain in DFT. Band edges are those of the unstrained bulk crystals in HSE06, plus any spin–orbit shift from r²SCAN in VASP, lined up by the atoms' potentials in each slab's middle, and followed to the interface along any field there.", "check_against_measurements": {"summary": "The barriers were compared with published measurements on 249 pairs, whatever face was measured and with a pair's two barriers related by its measured gap, and were 0.45 eV off for electrons and 0.53 for holes (root mean square), with the largest misses on wide gaps. Their differences between two substrates under one metal beat predicting none, though for electrons only narrowly without the gaps of over 5 eV, but those between two metals on one substrate didn't: they were 0.44 eV off against 0.38, though 70% of those measured at 0.2 eV or more had the right sign. The works were compared with those of 62 pairs, mostly from liquid drops on ceramics or glass and then raised by 28% (the median by which the solid metals' calculated surface energies exceed their liquids' measured surface tensions), and were 0.76 J/m² too high on average, most of all on nitrides, SiC and diamond, and their differences were worse than predicting none (1.04 against 0.54 J/m²). The dipole is unchecked. Where two metals' barriers were calculated to differ by 0.65 eV or more, the measured difference was typically a third of that, so a ranking of metals is the calculation's, and may not hold in real contacts. The 25 electron barriers that were calculated at 0.6 eV or less, with 1.5 eV or more for holes, were 0.5 eV too low on average. About a fifth of the library was added after this comparison: most of its magnets, ordered alloys and semimetals, every crystal of over 24 atoms, and those with Pr, Nd or a noble gas. Eleven electron barriers with those metals, seven of them Cr's, were then 0.77 eV off, or 0.43 without Cr on BN, which was 2.2 eV too low. Three more were stopped unfinished.", "properties": {"electron barrier": {"bar": "missed, with an error in a change of substrate of 0.63 eV, against a bar of 0.40 and 1.31 for predicting no change", "least_change_taken_as_resolved": "0.65 eV"}, "hole barrier": {"bar": "missed, with an error in a change of substrate of 0.80 eV, against a bar of 0.40 and 1.71 for predicting no change", "least_change_taken_as_resolved": "0.8 eV"}}, "failed": {"a barrier's change between two metals on one substrate": "an error of 0.44 eV, against a bar of 0.40 and 0.38 for predicting no change", "work of separation": "an error in a change of 1.04 J/m², against a bar of 0.45 and 0.54 for predicting no change"}}, "known_limit": "Against measurements of liquid metals on crystals with a gap, this method's works of separation did worse than predicting no change. They are those of ideal, clean faces, and can be many times the measured ones, above all on diamond, SiC and nitrides. Where our DFT code holds a lanthanide's 4f shell in the core, it uses pslibrary's PAW files with an added f projector. That projector was set by agreement with VASP, so a repeat in VASP isn't wholly independent.", "warnings": ["The 4f electrons of Gd are held in the core, as for a trivalent atom, by pslibrary's PAW files with an added f projector that was set by agreement with VASP.", "Nothing tests how far the two crystals would react in time, or whether this interface could be grown. Other faces, endings or oxygen contents can give very different values."], "caution": "Some of these results are doubtful; see the notes after them.", "substrate": {"formula": "Gd3GaO6", "space_group": "Cmc2_1", "lattice_lengths_A": [8.907, 11.164, 5.448], "face": "(110)", "cells_in_the_ending": 1, "outer_planes_before_relaxing": "O, GdO at 0.4 Å, GaO at 1.2 Å, GdO at 1.9 Å", "on_the_relaxed_bare_face": "each element's outermost atom lies at a depth of 0.0 Å for O, 0.2 Å for Gd and 0.7 Å for Ga", "hse06_gap_eV": 5.33, "r2scan_rvv10_gap_without_spin_orbit_coupling_eV": 4.24, "spin_orbit_coupling_included": true, "bare_ionisation_energy_eV": 6.17, "bare_electron_affinity_eV": 0.85}, "film": {"formula": "TiAl", "space_group": "P4/mmm", "lattice_lengths_A": [2.806, 2.806, 4.061], "face": "(101)", "cells_in_the_ending": 1, "outer_planes_before_relaxing": "TiAl, TiAl at 2.3 Å", "on_the_relaxed_bare_face": "each element's outermost atom lies at a depth of 0.0 Å for Al and 0.2 Å for Ti", "note": "The lattice lengths are the unstrained crystal's, and the bare levels the strained film's.", "bare_work_function_eV": 4.43}, "fit": "6 cells of TiAl(101) on 2 of Gd₃GaO₆(110), with [010] along [001], in 77.8 Å² and 180 atoms; the film is strained by −2.9% and −3.6% in the plane and +1.4% along its normal", "values": {"electron_barrier_eV": 1.64, "hole_barrier_eV": 3.69, "work_of_separation_J_per_m2": 1.83, "shortest_distance_across_A": 1.87, "interface_dipole_eV": 1.94}, "standard_errors": {}, "definitions": {"electron_barrier_eV": "The substrate's conduction edge less the Fermi level.", "hole_barrier_eV": "The Fermi level less the substrate's valence edge.", "work_of_separation_J_per_m2": "The energy to part the interface into two relaxed slabs, with the film still strained.", "shortest_distance_across_A": "The shortest distance between an atom of the substrate and one of the film.", "interface_dipole_eV": "How far joining raises the film's levels against the substrate's, from where a common vacuum level puts them."}, "search": ["the learned potential PET-MAD, with D3's dispersion, relaxed 32 placings, and has a work of separation of 1.65 J/m² for this one", "Gd₃GaO₆ ends, before relaxing and in one cell of its face, in O, GdO at 0.4 Å, GaO at 1.2 Å, GdO at 1.9 Å", "TiAl ends, before relaxing and in one cell of its face, in TiAl, TiAl at 2.3 Å", "TiAl's (101) is (111) on the fcc-like axes that are often used for it", "the potential has no spin, and was given Y in place of Gd"], "other_endings": [], "bonding": "shortest distance across 1.87 Å (Al–O, the film's atom first); contacts within 1.17 times their covalent radii and 0.7 Å of both atoms' shortest: Al–O 5.1 per nm² at 1.87–1.93 Å, Ti–O 9.0 per nm² at 1.91–2.20 Å, Ti–Ga 1.3 per nm² at 2.58 Å, Ti–Gd 1.3 per nm² at 2.81 Å, Al–Gd 2.6 per nm² at 2.86–3.31 Å", "structure": {"cell_A": [[5.448, 0.0, 0.0], [0.0, 14.281, 0.0], [0.0, 0.0, 44.8]], "symbols": "O Gd O Ga O Gd O O Gd O O Gd O O Gd O Ga O Gd O O Gd O Ga O Gd O O Gd O O Gd O O Gd O Ga O Gd O O Gd O Ga O Gd O O Gd O O Gd O O Gd O Ga O Gd O O Gd O Ga O Gd O O Gd O O Gd O O Gd O Ga O Gd O O Gd O Ga O Gd O O Gd O O Gd O O Gd O Ga O Gd O O Gd O Ga O Gd O O Gd O O Gd O O Gd O Ga O Gd O Ti Al Ti Al Ti Al Ti Al Ti Al Ti Al Ti Al Ti Al Ti Al Ti Al Ti Al Ti Al Ti Al Ti Al Ti Al Ti Al Ti Al Ti Al Ti Al Ti Al Ti Al Ti Al Ti Al Ti Al Ti Al Ti Al Ti Al Ti Al Ti Al Ti Al", "substrate_atoms": 120, "positions_from_the_learned_potential_A": [[1.18, 6.86, 6.78], [0.46, 4.82, 7.06], [1.3, 2.86, 7.03], [0.49, 1.28, 7.51], [4.15, 1.4, 7.83], [2.95, 6.75, 8.41], [4.21, 4.8, 8.3], [1.55, 5.0, 8.87], [2.77, 3.04, 8.94], [1.46, 1.11, 9.18], [4.15, 6.88, 10.29], [0.01, 4.86, 10.47], [4.22, 2.96, 10.67], [1.49, 3.22, 10.96], [0.26, 1.37, 11.07], [1.31, 6.47, 11.68], [3.14, 6.65, 11.82], [4.1, 5.17, 12.43], [2.97, 3.18, 12.55], [3.89, 0.85, 12.89], [1.17, 1.53, 13.43], [0.24, 6.34, 13.77], [1.37, 4.36, 13.89], [0.41, 2.87, 14.5], [4.04, 3.08, 14.66], [2.97, 1.04, 15.23], [4.21, 6.31, 15.42], [1.48, 6.58, 15.63], [2.72, 4.66, 15.92], [1.37, 2.61, 16.08], [4.1, 1.36, 17.2], [5.44, 6.45, 17.36], [4.21, 4.53, 17.64], [1.48, 4.8, 17.86], [0.24, 2.93, 18.04], [1.32, 0.89, 18.61], [3.14, 1.1, 18.78], [4.1, 6.75, 19.39], [2.97, 4.77, 19.51], [3.89, 2.44, 19.85], [1.17, 3.12, 20.39], [0.24, 0.79, 20.73], [1.37, 5.94, 20.85], [0.4, 4.46, 21.39], [4.04, 4.66, 21.61], [2.98, 2.62, 22.17], [4.23, 0.74, 22.36], [1.52, 1.02, 22.55], [2.74, 6.25, 22.76], [1.44, 4.23, 22.93], [4.16, 2.92, 24.1], [0.09, 0.94, 24.25], [4.3, 6.14, 24.39], [1.53, 6.35, 24.76], [0.27, 4.42, 24.78], [1.43, 2.56, 25.31], [3.19, 2.71, 25.74], [4.29, 1.26, 26.27], [3.12, 6.27, 26.2], [4.05, 4.19, 26.57], [1.18, 14.0, 6.78], [0.46, 11.96, 7.06], [1.3, 10.0, 7.03], [0.49, 8.42, 7.51], [4.15, 8.54, 7.83], [2.95, 13.89, 8.41], [4.21, 11.94, 8.3], [1.55, 12.14, 8.87], [2.77, 10.18, 8.94], [1.46, 8.25, 9.18], [4.15, 14.02, 10.29], [0.01, 12.0, 10.47], [4.22, 10.1, 10.67], [1.49, 10.36, 10.96], [0.26, 8.51, 11.07], [1.31, 13.61, 11.68], [3.14, 13.79, 11.82], [4.1, 12.31, 12.43], [2.97, 10.32, 12.55], [3.89, 8.0, 12.89], [1.17, 8.67, 13.43], [0.24, 13.48, 13.77], [1.37, 11.5, 13.89], [0.41, 10.01, 14.5], [4.04, 10.22, 14.66], [2.97, 8.18, 15.23], [4.21, 13.45, 15.42], [1.48, 13.72, 15.63], [2.72, 11.8, 15.92], [1.37, 9.75, 16.08], [4.1, 8.5, 17.2], [5.44, 13.59, 17.36], [4.21, 11.67, 17.64], [1.48, 11.94, 17.86], [0.24, 10.07, 18.04], [1.32, 8.03, 18.61], [3.14, 8.24, 18.78], [4.1, 13.89, 19.39], [2.97, 11.91, 19.51], [3.89, 9.58, 19.85], [1.17, 10.26, 20.39], [0.24, 7.93, 20.73], [1.37, 13.08, 20.85], [0.4, 11.59, 21.43], [4.02, 11.76, 21.66], [2.94, 9.78, 22.24], [4.21, 7.98, 22.36], [1.49, 8.16, 22.59], [2.73, 13.4, 22.79], [1.31, 11.29, 23.06], [3.92, 9.95, 24.47], [0.04, 8.01, 24.2], [4.28, 13.19, 24.44], [1.51, 13.51, 24.8], [0.24, 11.62, 24.99], [1.01, 9.5, 25.69], [3.06, 9.61, 26.13], [4.83, 7.5, 27.2], [3.12, 13.68, 26.2], [4.78, 12.56, 27.34], [0.74, 2.38, 37.88], [2.11, 0.02, 38.02], [0.75, 13.48, 35.57], [2.11, 1.58, 35.59], [0.75, 0.77, 33.25], [2.11, 3.15, 33.25], [0.73, 2.36, 30.88], [2.08, 14.24, 30.98], [0.71, 13.38, 28.62], [2.07, 1.47, 28.56], [0.74, 7.14, 37.88], [2.11, 4.78, 38.02], [0.75, 3.96, 35.57], [2.11, 6.34, 35.59], [0.75, 5.53, 33.25], [2.11, 7.91, 33.25], [0.74, 7.16, 30.95], [2.11, 4.72, 30.92], [0.77, 3.93, 28.57], [2.07, 6.35, 28.83], [0.74, 11.9, 37.88], [2.11, 9.54, 38.02], [0.75, 8.72, 35.57], [2.11, 11.1, 35.59], [0.75, 10.29, 33.25], [2.11, 12.67, 33.25], [0.74, 11.88, 30.92], [2.1, 9.47, 30.85], [0.82, 8.78, 27.47], [2.1, 11.04, 28.55], [3.47, 2.38, 37.88], [4.83, 0.02, 38.02], [3.47, 13.48, 35.57], [4.83, 1.58, 35.59], [3.47, 0.77, 33.25], [4.83, 3.15, 33.25], [3.46, 2.31, 30.86], [4.85, 14.25, 30.98], [3.47, 13.37, 28.94], [4.76, 1.46, 28.22], [3.47, 7.14, 37.88], [4.83, 4.78, 38.02], [3.47, 3.96, 35.57], [4.83, 6.34, 35.59], [3.47, 5.53, 33.25], [4.83, 7.91, 33.25], [3.49, 7.12, 31.0], [4.84, 4.72, 30.92], [3.5, 3.98, 28.5], [4.89, 6.35, 28.73], [3.47, 11.9, 37.88], [4.83, 9.54, 38.02], [3.47, 8.72, 35.57], [4.83, 11.1, 35.59], [3.47, 10.29, 33.25], [4.83, 12.67, 33.25], [3.48, 11.78, 30.91], [4.85, 9.47, 30.87], [3.49, 8.67, 28.5], [4.87, 10.98, 28.49]], "relaxed_positions_A": [[1.18, 6.86, 6.78], [0.46, 4.82, 7.06], [1.3, 2.86, 7.03], [0.49, 1.28, 7.51], [4.15, 1.4, 7.83], [2.95, 6.75, 8.41], [4.21, 4.8, 8.3], [1.55, 5.0, 8.87], [2.77, 3.04, 8.94], [1.46, 1.11, 9.18], [4.15, 6.88, 10.29], [0.01, 4.86, 10.47], [4.22, 2.96, 10.67], [1.49, 3.22, 10.96], [0.26, 1.37, 11.07], [1.31, 6.47, 11.68], [3.14, 6.65, 11.82], [4.1, 5.17, 12.43], [2.97, 3.18, 12.55], [3.89, 0.85, 12.89], [1.17, 1.53, 13.43], [0.24, 6.34, 13.77], [1.37, 4.36, 13.89], [0.41, 2.87, 14.5], [4.04, 3.08, 14.66], [2.97, 1.04, 15.23], [4.21, 6.31, 15.42], [1.48, 6.58, 15.63], [2.72, 4.66, 15.92], [1.37, 2.61, 16.08], [4.1, 1.36, 17.2], [5.44, 6.45, 17.36], [4.21, 4.53, 17.64], [1.48, 4.8, 17.86], [0.24, 2.93, 18.04], [1.32, 0.89, 18.61], [3.14, 1.1, 18.78], [4.1, 6.75, 19.39], [2.97, 4.77, 19.51], [3.89, 2.44, 19.85], [1.17, 3.12, 20.39], [0.24, 0.79, 20.73], [1.37, 5.94, 20.85], [0.42, 4.45, 21.44], [4.06, 4.66, 21.62], [2.98, 2.65, 22.37], [4.22, 0.77, 22.42], [1.51, 1.0, 22.53], [2.78, 6.24, 22.83], [1.41, 4.28, 23.0], [4.26, 3.03, 24.24], [0.08, 0.97, 24.31], [4.4, 6.09, 24.47], [1.63, 6.39, 24.84], [0.45, 4.38, 25.02], [1.63, 2.37, 25.14], [3.2, 2.93, 25.98], [4.34, 1.32, 26.32], [3.24, 6.32, 26.29], [4.99, 5.1, 27.46], [1.18, 14.0, 6.78], [0.46, 11.96, 7.06], [1.3, 10.0, 7.03], [0.49, 8.42, 7.51], [4.15, 8.54, 7.83], [2.95, 13.89, 8.41], [4.21, 11.94, 8.3], [1.55, 12.14, 8.87], [2.77, 10.18, 8.94], [1.46, 8.25, 9.18], [4.15, 14.02, 10.29], [0.01, 12.0, 10.47], [4.22, 10.1, 10.67], [1.49, 10.36, 10.96], [0.26, 8.51, 11.07], [1.31, 13.61, 11.68], [3.14, 13.79, 11.82], [4.1, 12.31, 12.43], [2.97, 10.32, 12.55], [3.89, 8.0, 12.89], [1.17, 8.67, 13.43], [0.24, 13.48, 13.77], [1.37, 11.5, 13.89], [0.41, 10.01, 14.5], [4.04, 10.22, 14.66], [2.97, 8.18, 15.23], [4.21, 13.45, 15.42], [1.48, 13.72, 15.63], [2.72, 11.8, 15.92], [1.37, 9.75, 16.08], [4.1, 8.5, 17.2], [5.44, 13.59, 17.36], [4.21, 11.67, 17.64], [1.48, 11.94, 17.86], [0.24, 10.07, 18.04], [1.32, 8.03, 18.61], [3.14, 8.24, 18.78], [4.1, 13.89, 19.39], [2.97, 11.91, 19.51], [3.89, 9.58, 19.85], [1.17, 10.26, 20.39], [0.24, 7.93, 20.73], [1.37, 13.08, 20.85], [0.42, 11.59, 21.46], [4.04, 11.78, 21.66], [2.97, 9.8, 22.3], [4.24, 7.98, 22.4], [1.52, 8.15, 22.59], [2.72, 13.4, 22.84], [1.29, 11.28, 23.09], [3.95, 9.95, 24.49], [0.1, 8.02, 24.26], [4.25, 13.19, 24.51], [1.5, 13.48, 24.82], [0.24, 11.64, 25.1], [1.09, 9.53, 25.69], [3.12, 9.68, 26.17], [4.91, 7.7, 27.27], [3.07, 13.79, 26.26], [4.81, 12.64, 27.44], [0.8, 2.39, 37.97], [2.16, 0.03, 38.11], [0.8, 13.49, 35.66], [2.16, 1.59, 35.68], [0.8, 0.78, 33.34], [2.16, 3.16, 33.34], [0.77, 2.36, 31.02], [2.13, 14.26, 31.09], [0.74, 13.47, 28.71], [2.08, 1.55, 28.67], [0.8, 7.15, 37.97], [2.16, 4.79, 38.11], [0.8, 3.97, 35.66], [2.16, 6.35, 35.68], [0.8, 5.54, 33.34], [2.16, 7.92, 33.34], [0.79, 7.12, 31.02], [2.17, 4.73, 31.01], [0.77, 4.04, 28.69], [2.18, 6.44, 28.94], [0.8, 11.91, 37.97], [2.16, 9.55, 38.11], [0.8, 8.73, 35.66], [2.16, 11.11, 35.68], [0.8, 10.3, 33.34], [2.16, 12.68, 33.34], [0.8, 11.91, 31.02], [2.15, 9.46, 30.91], [0.94, 8.92, 27.49], [2.15, 11.13, 28.61], [3.52, 2.39, 37.97], [4.88, 0.03, 38.11], [3.52, 13.49, 35.66], [4.88, 1.59, 35.68], [3.52, 0.78, 33.34], [4.88, 3.16, 33.34], [3.51, 2.31, 30.94], [4.89, 14.26, 31.09], [3.53, 13.47, 29.02], [4.81, 1.6, 28.15], [3.52, 7.15, 37.97], [4.88, 4.79, 38.11], [3.52, 3.97, 35.66], [4.88, 6.35, 35.68], [3.52, 5.54, 33.34], [4.88, 7.92, 33.34], [3.56, 7.09, 31.06], [4.88, 4.72, 31.0], [3.55, 4.02, 28.56], [5.02, 6.5, 28.7], [3.52, 11.91, 37.97], [4.88, 9.55, 38.11], [3.52, 8.73, 35.66], [4.88, 11.11, 35.68], [3.52, 10.3, 33.34], [4.88, 12.68, 33.34], [3.53, 11.77, 30.97], [4.91, 9.46, 30.93], [3.56, 8.77, 28.54], [4.93, 11.08, 28.55]], "largest_force_eV_per_A": 0.02}, "notes_on_the_results": {"warnings": ["The joined cell has rearranged, moving an atom of O in Gd₃GaO₆ by 1.8 Å and an atom of Ti in TiAl by 1.2 Å, and another search could end elsewhere.", "The crystals have begun to react or mix, and the values include that. These atoms have lost at least half of their shortest bonds to their own crystal, and are bonded to the other: 3 O of Gd₃GaO₆ (from Ga to Al) and 1 Ga of Gd₃GaO₆ (from O to Ti)."]}, "run_times": ["structure search with the learned potential PET-MAD and D3 (180 atoms): 337 s on 16 vCPUs (AMD EPYC).", "r²SCAN+rVV10 potentials and edges of a bulk crystal in our DFT code (20 atoms): 8 s on 16 vCPUs (AMD EPYC).", "HSE06 band edges of a bulk crystal in our DFT code (20 atoms): 67 s on 60 vCPUs (AMD EPYC).", "r²SCAN+rVV10 relaxation of a slab in our DFT code, 4 runs (120 to 180 atoms): 745 to 11,944 s each on 16 vCPUs (Intel Xeon).", "r²SCAN+rVV10 single point of a slab in our DFT code, 2 runs (120 to 180 atoms): 481 to 3,850 s each on 16 vCPUs (Intel Xeon).", "r²SCAN+rVV10 relaxation of a slab in our DFT code (60 atoms): 42 s on 16 vCPUs (Intel Xeon).", "r²SCAN+rVV10 single point of a slab in our DFT code (60 atoms): 33 s on 16 vCPUs (Intel Xeon)."]}